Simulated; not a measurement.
{"formula": "RaZn2O3", "space_group": "I4/mmm", "property": "effective masses", "method": {"name": "r²SCAN without spin–orbit coupling or phonons, as the bare bands' conductivity masses, averaged over each edge's carriers at 300 K", "program": "The DFT code and BoltzTraP2 26.3.1", "known_error": "In our tests against HSE06 with spin–orbit coupling, r²SCAN's mean masses were 8% off for the electrons of 12 semiconductors and 13% off for the holes of nine, which were mostly too light."}, "notes": ["A carrier's mass is the harmonic mean over directions.", "The distance to the next band is the least at one k-point, among the states within 0.1 eV of the edge.", "Values are capped at 50 mₑ. A heavier mass is only rough, and the interpolation's noise can make it far too light.", "Coordinates of k are in the reciprocal axes of the conventional cell.", "The remaining notes are on the crystal's structure and ground state.", "Nearly all the compounds of Ra from which the hull is built are copies of like elements' compounds, so a missing competing phase is likelier than usual.", "The gap of an oxide of Zn, Cd, In or tetravalent Sn in r²SCAN is often half the real one."], "structure": {"cell": {"a": 3.989, "c": 10.444}, "sites": [["Ra", "2a", 0, 0, 0], ["Zn", "4e", 0, 0, 0.3101], ["O", "2b", 0, 0, 0.5], ["O", "4d", 0, 0.5, 0.25]], "relaxed_in": "r²SCAN", "starting_structure": "a guess, made by putting other elements into another crystal's structure, with its cell estimated from like compounds, by learned potentials and a fit to DFT's volumes"}, "values": {"electron_mass_mₑ": 0.23, "electron_masses_by_direction_mₑ": {"in the ab plane": 0.24, "along c": 0.23}, "electron_density_of_states_mass_mₑ": 0.23, "effective_density_of_conduction_states_at_300_K_per_cm3": 2.7e+18, "conduction_bottom_at": "Γ", "distance_to_the_next_conduction_band_eV": 2.39, "hole_mass_mₑ": 1.1, "hole_masses_by_direction_mₑ": {"in the ab plane": 0.76, "along c": "over 50"}, "hole_density_of_states_mass_mₑ": 6.5, "effective_density_of_valence_states_at_300_K_per_cm3": 4.2e+20, "valence_top_at": "zone-boundary point k = (0.5, 0.5, 0)", "distance_to_the_next_valence_band_eV": 0.0}, "ground_state": {"method": "r²SCAN", "program": "dft", "energy_above_hull_meV_per_atom": 44, "magnetic_order": "none"}, "notes_on_the_results": {"notes": ["Holes, whose edge lies at the zone-boundary point k = (0.5, 0.5, 0): 0.76 mₑ in the ab plane and over 140 along c, with a harmonic mean of 1.13. Their density-of-states mass, with all bands and valleys, is 6.50 mₑ. Two bands meet at the edge, to within 5 meV."]}, "run_times": {"this_property": ["r²SCAN single point with band energies, 7 runs (6 atoms, 128 k-points): from 7 s (bands at 1 k-point) to 24 s (bands at 230 k-points) on 4 vCPUs (Intel Xeon), summing to 2.0 min.", "BoltzTraP2, band interpolation and Boltzmann transport (6 atoms, 3 bands, 607 irreducible k-points): 45 s on 4 vCPUs (Intel Xeon).", "Together these used 11 vCPU-minutes."]}}